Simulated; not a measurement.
{"film": "amorphous In–Zn oxide (In:Zn = 1:3)", "defect": "one added F", "series": "Added F atoms in amorphous In–Zn oxide (In:Zn = 1:3), from site to site", "method": "Plane-wave PAW DFT in our DFT code, at the one k-point (¼, ¼, ¼) and at the film's own fixed lattice. r²SCAN found the structures, with the middle of a smooth cutoff at 330 eV in the searches and then at 540 eV. HSE06, DD-PBE0 and HISS are single points at those structures, at 510 eV. DD-PBE0 has 1/ε∞ = 0.252 of exact exchange, by the film's calculated ε∞, and HISS is a double range-separated hybrid. An even number of electrons was relaxed without spin, and then tested for a lower magnetic state in r²SCAN, but not in the hybrids. \"HSE06, relaxed\" is no single point, but has each structure converged again in HSE06. At each charge DFT relaxed starting structures about the site. Where a first round of those gave a form of the wanted sort, with an even number of electrons, a learned potential proposed more. The lowest form of that sort was taken, which needn't be the lowest in the cell. Where hops were searched, it then settled, step by step, into any lower minimum that it reaches with its charge kept, either over less than 0.2 eV or, if that minimum is no hop away, by a way no higher than its lowest hop. The film wasn't annealed about it. Only the ion F⁻ was searched, between the film's atoms or in the place of an O that it pushes out. The first starts lay within about 3.5 Å of the chosen O, and were followed wherever they relaxed to. A hop moves the defect by over 1.5 Å, or changes which anions are bonded to each other. It keeps its charge all the way, and in r²SCAN has a barrier back of at least 0.15 eV. Ways on which the charge leaves for a band weren't aimed at, and don't count. A move of under 2.5 Å counts only if the ion both loses a metal and gains one. Changing places with an O was hardly searched. A hop may only cross the void that it's in, and leaving that can take several times as much, so the lowest doesn't show how mobile it is. A hop's barrier is r²SCAN's highest saddle over the start, with no zero-point energy or correction for images. Where it has several, those within 0.1 eV of that one were tested too, and some lower ones, as where its prefactor is large. Its rate adds the waiting time over any of them that lengthens the wait by a quarter or more in some method. An untested one may still be the slowest. A rate is along that one way, and counts no time in any minimum but the start. A hop's end may fall further. A single hop may be undone, so these aren't the activation energies of diffusion. Climbing-image nudged elastic bands (NEBs) ran towards the likeliest neighbouring minima. A saddle was sought at each hump, and any that converged was relaxed down both sides, until saddles, or NEBs with no hump, joined the two ends, or a few rounds had run. The lowest hops found are given, with each sort of end in turn. Rates are from harmonic transition-state theory with quantum modes and no thermal expansion, times Skodje and Truhlar's tunnelling factor for a parabolic barrier. A prefactor is one saddle's rate divided by exp(−barrier/kT), so it includes the zero-point energy, which the barrier leaves out. Every method's rate has r²SCAN's prefactor, in which any other mode within 15 cm⁻¹ of zero counts as 15. The modes are the whole cell's, at the lower cutoff. Structures and charges are r²SCAN's. A way that was still unjoined after a few rounds of NEBs was dropped, unless those put it under every joined hop, in which case more were run. In, Ga and Zn count as bonded to O, F or N within 2.65, 2.35 and 2.5 Å, and to Cl within 0.35 more. Two anions are bonded within 2.1 Å, or 2.3 with Cl. A metal's count of O leaves out an added O₂. Its bond to O is broken or made if it passes that length by 0.15 Å on both sides.", "film's_making": "The film is modelled by 7 cubic, periodic and stoichiometric cells of 153 atoms, with no surface and no hydrogen of their own. A learned potential cooled each from a melt, at 30 K/ps from 1,900 to 700 K, at no pressure. Most compositions were cooled more slowly, but those like this one then tend to crystallise. 3 more of this film's cells were dropped for beginning to crystallise. r²SCAN relaxed the cells to zero pressure, though a cube keeps a shear stress of about 1 GPa, and aged them: it put a vacancy (neutral, and +2) or a proton at each O, or a hydride beside each metal atom, relaxed, undid that and relaxed again, and kept any form that was over 0.04 eV lower with no O–O or metal–metal bond. A wider search can still find lower ones. A sputtered or ALD film isn't made so, and its structure may differ.", "known_errors": "At 14 sites of seven such defects in two compositions, r²SCAN's search was repeated with about twice the starts and paths. Two, of F and Cl in an O's place, found lower starts and hadn't ended. Of the others' 14 lowest barriers, eight stayed within 0.05 eV, and six fell, by 3 to 23%, so a lower hop is often missed. Converged again in cells four times as large, in r²SCAN at the lower cutoff, 13 barriers moved by 0.06 eV (root mean square; 4% of their mean), and one of them by about 20%. Another, which moves 26 atoms, didn't converge there. At the same structures, 94 r²SCAN barriers, none of them O₂'s, differed in VASP by 0.05 eV (root mean square; 4% of their mean), and the oxide ion's by 9%. Against the RPA at the same structures, 131 barriers of F, Cl, N₂ and the oxide ion differed by 8% in r²SCAN, 4% in HSE06, 5% in DD-PBE0 and 14% in HISS (root mean squares, over their mean of 1.3 eV). These defects' prefactors weren't tested, and nor was the harmonic approximation.", "lab_check": "We know of no measured barrier or rate that is surely this defect's, so these values are unchecked.", "cell": {"atoms": "In18 Zn54 O81", "side_Å": 12.4, "film's_density_g/cm³": 6.03}, "site": "cell 5, site 138, an O that was chosen at random, apart from its cell's others", "charges": [{"charge": "−1", "start": {"it_is": "a fluoride ion", "its_anions": [{"atom": "F", "its_metals_(and_how_many_O_each_has)": "Zn at 2.02 Å (3 O), In at 2.19 Å (5 O)", "Bader_charge_e": -0.81}]}, "search": "21 relaxations at neighbouring places, 28 NEBs and 27 saddles, some of which may be the same", "hops": [{"hop": "F moves to another place", "its_move_Å": 2.24, "its_metals": {"kept": "Zn", "lost": "In", "gained": "InZn"}, "saddles_on_the_way": 1, "film's_change": {"furthest_move": "F by 2.24 Å", "move_over_0.5_Å": "1 F and 1 O", "bonds_made": "1 Zn–O"}, "saddle": {"its_unstable_mode_moves_most": "F", "its_anions": [{"atom": "F", "its_metals_(and_how_many_O_each_has)": "Zn at 1.99 Å (4 O), Zn at 2.10 Å (4 O)", "Bader_charge_e": -0.81}], "atoms_within_3.5_Å_of_the_moving_F_xyz": "F 0.00 0.00 0.00; Zn -0.16 1.79 0.86; Zn -1.21 -1.14 1.28; O -1.44 -2.09 -0.56; O 1.74 1.98 0.05; O -1.20 0.72 2.24; O 1.81 -0.74 -2.00; Zn 1.89 1.17 -1.76; In -2.53 -0.52 -1.53; In 2.61 0.68 1.39; O 0.19 -2.01 2.35; O -0.95 2.91 -0.52; O -3.26 0.43 0.16; Zn 0.37 -0.98 -3.19", "imaginary_wavenumber_cm⁻¹": 113}, "end": {"it_is": "a fluoride ion", "its_anions": [{"atom": "F", "its_metals_(and_how_many_O_each_has)": "In at 2.15 Å (4 O), Zn at 2.21 Å (4 O), Zn at 2.26 Å (4 O)", "Bader_charge_e": -0.8}]}, "end_over_the_start_eV": {"r²SCAN": 0.02, "HSE06": 0.02, "DD-PBE0": 0.02, "HISS": 0.06, "HSE06, relaxed": 0.02}, "barrier_eV": {"r²SCAN": 0.36, "HSE06": 0.35, "DD-PBE0": 0.35, "HISS": 0.4, "HSE06, relaxed": 0.35}, "barrier's_range_across_methods": {"eV": 0.05, "percent_of_their_mean": 15}, "zero-point_change_eV": -0.01, "rates": {"100 °C": {"prefactor_THz": 5.0, "log10_of_the_rate_per_second": {"r²SCAN": 7.8, "HSE06": 8.0, "DD-PBE0": 7.9, "HISS": 7.2, "HSE06, relaxed": 8.0}, "range_in_decades": 0.7}, "250 °C": {"prefactor_THz": 4.8, "log10_of_the_rate_per_second": {"r²SCAN": 9.2, "HSE06": 9.3, "DD-PBE0": 9.3, "HISS": 8.8, "HSE06, relaxed": 9.3}, "range_in_decades": 0.5}, "400 °C": {"prefactor_THz": 4.7, "log10_of_the_rate_per_second": {"r²SCAN": 10.0, "HSE06": 10.0, "DD-PBE0": 10.0, "HISS": 9.6, "HSE06, relaxed": 10.1}, "range_in_decades": 0.4}}}, {"hop": "F moves to another place", "its_move_Å": 3.46, "its_metals": {"kept": "none", "lost": "InZn", "gained": "Zn2"}, "saddles_on_the_way": 1, "film's_change": {"furthest_move": "F by 3.46 Å", "move_over_0.5_Å": "1 F, 3 O and 1 Zn", "bonds_broken": "1 In–O and 1 Zn–O", "bonds_made": "4 Zn–O"}, "saddle": {"its_unstable_mode_moves_most": "F", "its_anions": [{"atom": "F", "its_metals_(and_how_many_O_each_has)": "Zn at 1.99 Å (4 O)", "Bader_charge_e": -0.81}], "atoms_within_3.5_Å_of_the_moving_F_xyz": "F 0.00 0.00 0.00; Zn -0.23 0.11 -1.98; O -2.02 -1.22 0.90; O 1.66 0.61 -1.85; Zn -0.48 -2.48 0.68; Zn 1.42 2.16 -0.66; In -3.09 0.13 -0.25; O -2.30 0.20 -2.10; O 1.24 2.60 1.24; Zn -1.78 -0.40 2.69; Zn 2.86 -0.85 -1.63", "imaginary_wavenumber_cm⁻¹": 143}, "end": {"it_is": "a fluoride ion", "its_anions": [{"atom": "F", "its_metals_(and_how_many_O_each_has)": "Zn at 1.96 Å (4 O), Zn at 2.10 Å (4 O)", "Bader_charge_e": -0.8}]}, "end_over_the_start_eV": {"r²SCAN": 0.38, "HSE06": 0.41, "DD-PBE0": 0.41, "HISS": 0.48}, "barrier_eV": {"r²SCAN": 1.05, "HSE06": 1.08, "DD-PBE0": 1.08, "HISS": 1.16, "HSE06, relaxed": 1.08}, "barrier's_range_across_methods": {"eV": 0.11, "percent_of_their_mean": 10}, "zero-point_change_eV": -0.03, "rates": {"100 °C": {"prefactor_THz": 130.0, "log10_of_the_rate_per_second": {"r²SCAN": 0.0, "HSE06": -0.5, "DD-PBE0": -0.5, "HISS": -1.6, "HSE06, relaxed": -0.5}, "range_in_decades": 1.5}, "250 °C": {"prefactor_THz": 130.0, "log10_of_the_rate_per_second": {"r²SCAN": 4.0, "HSE06": 3.7, "DD-PBE0": 3.7, "HISS": 2.9, "HSE06, relaxed": 3.7}, "range_in_decades": 1.1}, "400 °C": {"prefactor_THz": 120.0, "log10_of_the_rate_per_second": {"r²SCAN": 6.2, "HSE06": 6.0, "DD-PBE0": 6.0, "HISS": 5.4, "HSE06, relaxed": 6.0}, "range_in_decades": 0.9}}, "notes": ["At the end, relaxing in HSE06 led to another structure, with a move of 0.6 Å, so that has no value."]}], "barriers_of_the_other_hops_that_were_found,_in_r²SCAN_at_the_lower_cutoff_eV": [1.48, 2.08]}], "note_on_the_runs": "A run of rough relaxations has up to four, with the time of all and the steps of the longest.", "run_times": ["rough r²SCAN relaxations of a search, in our DFT code, 6 runs (154 atoms): 324 to 632 s each on 4 vCPUs (AMD EPYC, Intel Xeon).", "rough r²SCAN bands, with their saddles and descents, in our DFT code, 28 runs (154 atoms): 216 to 3,948 s each on 4 vCPUs (AMD EPYC, Intel Xeon).", "r²SCAN saddle search and single point, in our DFT code, 2 runs (154 atoms): 261 to 283 s each on 8 vCPUs (AMD EPYC, Intel Xeon).", "single points in HSE06, DD-PBE0, HISS, with the search for lower states, in our DFT code, 4 runs (154 atoms): 39 to 45 s each on one H100.", "HSE06 saddle search and single point, in our DFT code, 2 runs (154 atoms): 24 to 25 s each on one H100.", "r²SCAN relaxation and single point, in our DFT code, 2 runs (154 atoms): 272 to 521 s each on 8 vCPUs (Intel Xeon).", "HSE06 relaxation and single point, in our DFT code, 2 runs (154 atoms): 21 to 23 s each on one H100.", "the whole cell's rough r²SCAN force constants, by finite differences, in our DFT code, 3 runs (154 atoms): 154 to 175 s each on one H100."]}